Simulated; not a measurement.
{"material": "P6/mmm ThNi₂(10-10) on P-4m2 InGaP₂(100) [zincblende (110)]", "family": "metals on semiconductors and insulators", "design": {"substrate": "InGaP2", "film": "ThNi2", "fit": 1}, "method": "One abrupt interface between two stoichiometric slabs in vacuum, at 0 K, with the film strained to the substrate. Indices are on the axes of each space group's standard setting. Each crystal was relaxed beforehand in r²SCAN+rVV10 in VASP. The learned potential PET-MAD ranked its faces and endings, and with D3 chose the arrangement, and but for magnetic metals and some other magnets set the film's thinning and inner displacements and each slab's far face, which DFT holds as they are. r²SCAN+rVV10 in our DFT code (PAW, 480 eV, dipole correction) relaxed up to 6 Å on each side of the interface, and the same atoms of each slab alone, for up to three pairs of endings. The values are those of the pair with the highest work of separation less the cost of its two cuts, which is the potential's less what the bare slabs gain in DFT. Band edges are those of the unstrained bulk crystals in HSE06, plus any spin–orbit shift from r²SCAN in VASP, lined up by the atoms' potentials in each slab's middle, and followed to the interface along any field there.", "check_against_measurements": {"summary": "The barriers were compared with published measurements on 249 pairs, whatever face was measured and with a pair's two barriers related by its measured gap, and were 0.45 eV off for electrons and 0.53 for holes (root mean square), with the largest misses on wide gaps. Their differences between two substrates under one metal beat predicting none, though for electrons only narrowly without the gaps of over 5 eV, but those between two metals on one substrate didn't: they were 0.44 eV off against 0.38, though 70% of those measured at 0.2 eV or more had the right sign. The works were compared with those of 62 pairs, mostly from liquid drops on ceramics or glass and then raised by 28% (the median by which the solid metals' calculated surface energies exceed their liquids' measured surface tensions), and were 0.76 J/m² too high on average, most of all on nitrides, SiC and diamond, and their differences were worse than predicting none (1.04 against 0.54 J/m²). The dipole is unchecked. Where two metals' barriers were calculated to differ by 0.65 eV or more, the measured difference was typically a third of that, so a ranking of metals is the calculation's, and may not hold in real contacts. The 25 electron barriers that were calculated at 0.6 eV or less, with 1.5 eV or more for holes, were 0.5 eV too low on average. About a fifth of the library was added after this comparison: most of its magnets, ordered alloys and semimetals, every crystal of over 24 atoms, and those with Pr, Nd or a noble gas. Eleven electron barriers with those metals, seven of them Cr's, were then 0.77 eV off, or 0.43 without Cr on BN, which was 2.2 eV too low. Three more were stopped unfinished.", "properties": {"electron barrier": {"bar": "missed, with an error in a change of substrate of 0.63 eV, against a bar of 0.40 and 1.31 for predicting no change", "least_change_taken_as_resolved": "0.65 eV"}, "hole barrier": {"bar": "missed, with an error in a change of substrate of 0.80 eV, against a bar of 0.40 and 1.71 for predicting no change", "least_change_taken_as_resolved": "0.8 eV"}}, "failed": {"a barrier's change between two metals on one substrate": "an error of 0.44 eV, against a bar of 0.40 and 0.38 for predicting no change", "work of separation": "an error in a change of 1.04 J/m², against a bar of 0.45 and 0.54 for predicting no change"}}, "known_limit": "Against measurements of liquid metals on crystals with a gap, this method's works of separation did worse than predicting no change. They are those of ideal, clean faces, and can be many times the measured ones, above all on diamond, SiC and nitrides.", "warnings": ["Under this face, InGaP₂'s ordered cell has planes with unlike shares of In and Ga, where a random alloy's are alike. So its bare levels and the values belong to this ordering and ending, and needn't be the alloy's.", "InGaP₂ is a small ordered cell, which stands for a crystal whose mixed atoms are usually disordered. Its gap and band edges may differ from a random one's by a few tenths of an eV.", "Nothing tests how far the two crystals would react in time, or whether this interface could be grown. Other faces, endings or oxygen contents can give very different values."], "caution": "Some of these results are doubtful; see the notes after them.", "substrate": {"formula": "InGaP2", "space_group": "P-4m2", "lattice_lengths_A": [3.985, 3.985, 5.709], "face": "(100)", "cells_in_the_ending": 1, "outer_planes_before_relaxing": "GaP, InP at 2.0 Å", "on_the_relaxed_bare_face": "each element's outermost atom lies at a depth of 0.0 Å for P, 0.7 Å for Ga and 2.1 Å for In", "hse06_gap_eV": 1.78, "r2scan_rvv10_gap_without_spin_orbit_coupling_eV": 1.39, "spin_orbit_coupling_included": true, "bare_ionisation_energy_eV": 5.76, "bare_electron_affinity_eV": 3.98}, "film": {"formula": "ThNi2", "space_group": "P6/mmm", "lattice_lengths_A": [4.066, 4.066, 3.759], "face": "(10-10)", "cells_in_the_ending": 1, "outer_planes_before_relaxing": "Ni, Ni at 1.2 Å, Th at 2.3 Å", "on_the_relaxed_bare_face": "each element's outermost atom lies at a depth of 0.0 Å for Ni and 1.5 Å for Th", "note": "The lattice lengths are the unstrained crystal's, and the bare levels the strained film's.", "bare_work_function_eV": 4.64}, "fit": "3 cells of ThNi₂(10-10) on 2 of InGaP₂(100), with [1-210] along [010], in 45.5 Å² and 84 atoms; the film is strained by +1.3% and −2.0% in the plane and +1.2% along its normal", "values": {"electron_barrier_eV": 0.57, "hole_barrier_eV": 1.21, "work_of_separation_J_per_m2": 3.59, "shortest_distance_across_A": 2.21, "interface_dipole_eV": 0.08}, "standard_errors": {}, "definitions": {"electron_barrier_eV": "The substrate's conduction edge less the Fermi level.", "hole_barrier_eV": "The Fermi level less the substrate's valence edge.", "work_of_separation_J_per_m2": "The energy to part the interface into two relaxed slabs, with the film still strained.", "shortest_distance_across_A": "The shortest distance between an atom of the substrate and one of the film.", "interface_dipole_eV": "How far joining raises the film's levels against the substrate's, from where a common vacuum level puts them."}, "search": ["the learned potential PET-MAD, with D3's dispersion, relaxed 48 placings of 6 pairs of endings, and has a work of separation of 3.59 J/m² for this one", "InGaP₂ ends, before relaxing and in one cell of its face, in GaP, InP at 2.0 Å", "ThNi₂ ends, before relaxing and in one cell of its face, in Ni, Ni at 1.2 Å, Th at 2.3 Å", "InGaP₂'s indices are on its ordered cell's axes, and its (100) is the (110) face of its parent zincblende"], "other_endings": ["in the same DFT with InGaP₂ ending in InP, GaP at 2.0 Å, which ranks 0.23 J/m² behind: electron barrier 0.80 eV, hole barrier 0.98 eV, dipole +0.20 eV and work of separation 3.35 J/m², with a bare ionisation energy of 5.42 eV for InGaP₂ and Ni–P nearest across (its joined cell's furthest atom, of Ni, moved 1.28 Å; less sure, for a rearranged joined cell, a rearranged bare slab and the start of a reaction or of mixing)", "in the same DFT with ThNi₂ ending in Ni, Th at 1.2 Å, Ni at 2.3 Å, which ranks 0.71 J/m² behind: electron barrier 0.91 eV, hole barrier 0.87 eV, dipole −0.53 eV and work of separation 2.78 J/m², with a bare work function of 4.36 eV for ThNi₂ and Ni–P nearest across (its joined cell's furthest atom, of P, moved 0.98 Å)"], "bonding": "shortest distance across 2.21 Å (Ni–P, the film's atom first); contacts within 1.17 times their covalent radii and 0.7 Å of both atoms' shortest: Ni–P 28.6 per nm² at 2.21–2.60 Å, Ni–Ga 22.0 per nm² at 2.34–2.65 Å, Ni–In 8.8 per nm² at 2.71–2.73 Å, Th–Ga 2.2 per nm² at 2.97 Å", "structure": {"cell_A": [[3.985, 0.0, 0.0], [0.0, 11.418, 0.0], [0.0, 0.0, 50.4]], "symbols": "In P Ga P In P Ga P In P Ga P In P Ga P In P Ga P In P Ga P In P Ga P In P Ga P In P Ga P In P Ga P In P Ga P In P Ga P Th Ni Ni Th Ni Ni Th Ni Ni Th Ni Ni Th Ni Ni Th Ni Ni Th Ni Ni Th Ni Ni Th Ni Ni Th Ni Ni Th Ni Ni Th Ni Ni", "substrate_atoms": 48, "positions_from_the_learned_potential_A": [[3.98, 11.01, 8.17], [1.99, 3.95, 7.6], [1.99, 2.84, 9.71], [0.0, 1.53, 9.74], [0.0, 11.41, 11.78], [1.99, 4.13, 11.74], [1.99, 2.85, 13.75], [0.0, 1.55, 13.75], [0.0, 0.0, 15.74], [1.99, 4.16, 15.74], [1.99, 2.85, 17.73], [0.0, 1.55, 17.73], [0.0, 0.0, 19.72], [1.99, 4.16, 19.72], [1.99, 2.85, 21.71], [0.0, 1.55, 21.71], [0.0, 0.0, 23.71], [1.99, 4.16, 23.71], [1.99, 2.84, 25.68], [0.0, 1.52, 25.81], [3.98, 11.37, 27.81], [1.99, 4.19, 27.66], [1.99, 3.54, 29.92], [0.0, 0.11, 30.65], [3.98, 5.31, 8.17], [1.99, 9.66, 7.6], [1.99, 8.55, 9.71], [0.0, 7.24, 9.74], [0.0, 5.7, 11.78], [1.99, 9.84, 11.74], [1.99, 8.56, 13.75], [0.0, 7.26, 13.75], [0.0, 5.71, 15.74], [1.99, 9.87, 15.74], [1.99, 8.56, 17.73], [0.0, 7.26, 17.73], [0.0, 5.71, 19.72], [1.99, 9.87, 19.72], [1.99, 8.56, 21.71], [0.0, 7.26, 21.71], [0.0, 5.71, 23.71], [1.99, 9.87, 23.71], [2.0, 8.52, 25.59], [0.01, 7.28, 25.67], [3.98, 5.73, 27.6], [1.98, 9.79, 27.55], [1.99, 8.42, 29.51], [3.98, 6.91, 30.07], [0.01, 3.03, 42.8], [2.0, 4.92, 42.16], [0.01, 4.93, 40.75], [2.0, 3.02, 39.49], [0.01, 4.92, 38.39], [2.0, 4.92, 37.18], [0.01, 3.02, 36.0], [2.0, 5.05, 34.87], [0.0, 5.15, 33.54], [2.0, 3.2, 32.88], [3.97, 4.92, 30.99], [1.99, 6.0, 29.48], [0.01, 6.83, 42.8], [2.0, 8.72, 42.16], [0.01, 8.74, 40.75], [2.0, 6.83, 39.49], [0.01, 8.73, 38.39], [2.0, 8.73, 37.18], [0.01, 6.83, 36.0], [1.99, 8.65, 34.86], [3.98, 8.56, 33.49], [1.99, 6.85, 32.4], [0.0, 9.09, 30.89], [2.0, 10.73, 29.64], [0.01, 10.64, 42.8], [2.0, 1.11, 42.16], [0.01, 1.12, 40.75], [2.0, 10.63, 39.49], [0.01, 1.12, 38.39], [2.0, 1.12, 37.18], [0.01, 10.63, 36.0], [2.02, 1.08, 34.74], [0.01, 1.03, 33.0], [1.99, 10.42, 32.71], [3.98, 2.48, 30.85], [1.99, 1.2, 31.06]], "relaxed_positions_A": [[3.98, 11.01, 8.17], [1.99, 3.95, 7.6], [1.99, 2.84, 9.71], [0.0, 1.53, 9.74], [0.0, 11.41, 11.78], [1.99, 4.13, 11.74], [1.99, 2.85, 13.75], [0.0, 1.55, 13.75], [0.0, 0.0, 15.74], [1.99, 4.16, 15.74], [1.99, 2.85, 17.73], [0.0, 1.55, 17.73], [0.0, 0.0, 19.72], [1.99, 4.16, 19.72], [1.99, 2.85, 21.71], [0.0, 1.55, 21.71], [0.0, 0.0, 23.71], [1.99, 4.16, 23.71], [1.99, 2.85, 25.69], [-0.0, 1.53, 25.79], [3.98, 11.39, 27.82], [1.99, 4.15, 27.69], [1.99, 3.57, 29.99], [0.0, 0.08, 30.64], [3.98, 5.31, 8.17], [1.99, 9.66, 7.6], [1.99, 8.55, 9.71], [0.0, 7.24, 9.74], [0.0, 5.7, 11.78], [1.99, 9.84, 11.74], [1.99, 8.56, 13.75], [0.0, 7.26, 13.75], [0.0, 5.71, 15.74], [1.99, 9.87, 15.74], [1.99, 8.56, 17.73], [0.0, 7.26, 17.73], [0.0, 5.71, 19.72], [1.99, 9.87, 19.72], [1.99, 8.56, 21.71], [0.0, 7.26, 21.71], [0.0, 5.71, 23.71], [1.99, 9.87, 23.71], [1.99, 8.53, 25.62], [0.0, 7.27, 25.68], [3.98, 5.72, 27.63], [1.99, 9.78, 27.57], [1.99, 8.44, 29.58], [3.98, 6.91, 30.1], [0.01, 2.99, 42.86], [2.0, 4.89, 42.22], [0.01, 4.9, 40.81], [1.99, 2.99, 39.55], [0.0, 4.89, 38.45], [2.0, 4.89, 37.24], [0.0, 2.99, 36.07], [1.99, 5.05, 34.93], [0.0, 5.08, 33.59], [1.99, 3.16, 32.92], [3.98, 4.91, 31.04], [1.99, 6.03, 29.48], [0.01, 6.8, 42.86], [2.0, 8.69, 42.22], [0.01, 8.7, 40.81], [1.99, 6.79, 39.55], [0.0, 8.7, 38.45], [2.0, 8.7, 37.24], [0.0, 6.8, 36.07], [1.99, 8.61, 34.91], [3.99, 8.55, 33.53], [1.99, 6.8, 32.46], [-0.0, 9.02, 30.97], [2.0, 10.78, 29.57], [0.01, 10.61, 42.86], [2.0, 1.08, 42.22], [0.01, 1.09, 40.81], [1.99, 10.6, 39.55], [0.0, 1.08, 38.45], [2.0, 1.09, 37.24], [0.0, 10.6, 36.07], [2.0, 1.04, 34.83], [0.0, 1.06, 33.03], [1.99, 10.42, 32.74], [3.98, 2.44, 30.89], [1.99, 1.16, 31.09]], "largest_force_eV_per_A": 0.041}, "notes_on_the_results": {"warnings": ["The joined cell has rearranged, moving an atom of P in InGaP₂ by 1.8 Å and an atom of Ni in ThNi₂ by 2.2 Å, and another search could end elsewhere.", "The crystals have begun to react or mix, and the values include that. These atoms have lost at least half of their shortest bonds to their own crystal, and are bonded to the other: 1 Ga of InGaP₂ (from P to Ni) and 1 P of InGaP₂ (from Ga to Ni).", "Alone, the slab of ThNi₂ has rearranged, moving an atom of Ni by 1.8 Å. Its bare levels are that slab's, and the work is measured against it."]}, "run_times": ["structure search with the learned potential PET-MAD and D3 (84 atoms): 301 s on 16 vCPUs (AMD EPYC).", "r²SCAN+rVV10 potentials and edges of a bulk crystal in our DFT code (4 atoms): 5 s on 16 vCPUs (AMD EPYC).", "HSE06 band edges of a bulk crystal in our DFT code (4 atoms): 8 s on 16 vCPUs (AMD EPYC).", "r²SCAN+rVV10 relaxation of a slab in our DFT code, 7 runs (36 to 84 atoms): 45 to 259 s each on 16 vCPUs (AMD EPYC, Intel Xeon).", "r²SCAN+rVV10 single point of a slab in our DFT code, 7 runs (36 to 84 atoms): 49 to 322 s each on 16 vCPUs (AMD EPYC)."]}